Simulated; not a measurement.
{"material": "amorphous Si₅₇Mg₄₃ oxynitride with 33% N", "family": "silicate, aluminate and oxynitride glasses", "design": {"Al": 0, "Mg": 43, "Sr": 0, "La": 0, "Y": 0, "Sc": 0, "Ta": 0, "Ti": 0, "nitrogen": 33}, "nominal_atomic_percent": {"Si": 24.28, "Mg": 18.32, "O": 38.46, "N": 18.94}, "method": "One small cell of this glass, which a learned potential quenched from the melt. r²SCAN in the DFT code relaxed the atoms without spin, in a cell whose volume the potential had set, and HSE06 was run on the result. A gap lies between a cell's highest filled and lowest empty levels at Γ, so tail and defect states count. The formation energy is from the elements' crystals and O₂ and N₂ molecules, with no correction. The quench is many orders of magnitude faster than any real melt's, and the glass has no hydrogen or pores, so a deposited film may be denser or lighter. This composition may crystallise, unmix or lose nitrogen when it is really melted.", "check_against_measurements": "None of these values has been checked against measurements.", "atoms_in_the_cell": {"Mg": 15, "N": 16, "O": 31, "Si": 20}, "shows_crystalline_order": false, "formation_energy_ev_per_atom": -2.239, "r2scan_gap_ev": 3.588, "hse06_gap_ev": 4.448, "relaxation": {"converged": true, "steps": 8, "energy_change_ev": -0.11, "largest_force_left_ev_per_angstrom": 0.011}, "structure_from_the_learned_potential": {"cubic_cell_side_angstrom": 9.968, "positions_angstrom": {"Mg": [[0.222, 6.228, 6.63], [1.754, 1.912, 3.417], [8.157, 9.821, 8.87], [3.701, 4.08, 5.758], [1.242, 1.12, 8.9], [7.356, 8.956, 3.612], [9.108, 3.238, 8.834], [0.175, 9.818, 4.319], [4.086, 3.079, 1.275], [6.124, 0.312, 1.25], [4.281, 9.291, 6.169], [7.736, 6.083, 8.575], [5.537, 6.764, 1.208], [7.782, 4.933, 5.431], [8.201, 2.165, 3.895]], "N": [[4.621, 0.054, 8.069], [7.019, 8.263, 8.072], [0.888, 6.737, 3.919], [9.758, 1.583, 5.424], [2.146, 7.182, 9.229], [2.068, 7.258, 6.422], [0.022, 4.491, 5.353], [1.649, 4.449, 9.937], [0.565, 6.937, 1.128], [9.255, 8.748, 2.811], [5.56, 5.399, 4.562], [0.895, 3.013, 7.639], [3.756, 7.858, 4.248], [7.914, 1.576, 7.682], [6.815, 0.855, 3.224], [3.114, 4.957, 7.607]], "O": [[6.136, 8.059, 5.416], [8.137, 0.146, 0.754], [4.862, 2.861, 3.36], [9.928, 0.01, 7.832], [8.351, 9.354, 5.814], [2.911, 8.35, 1.703], [5.485, 8.506, 0.265], [7.105, 3.076, 5.455], [2.161, 2.836, 5.148], [3.111, 2.331, 8.77], [0.778, 4.046, 2.755], [5.237, 1.814, 0.186], [7.155, 5.826, 0.517], [0.224, 2.157, 0.202], [4.476, 7.416, 7.818], [8.61, 6.037, 2.775], [8.254, 6.695, 6.265], [9.728, 5.947, 8.553], [6.077, 7.585, 2.915], [0.86, 9.577, 0.605], [4.816, 4.928, 1.865], [9.134, 4.181, 0.835], [2.049, 9.891, 3.79], [4.677, 0.885, 5.171], [7.156, 4.019, 2.676], [5.373, 2.686, 7.544], [9.818, 1.288, 2.702], [2.667, 5.275, 4.489], [7.578, 4.236, 7.741], [4.363, 0.3, 2.654], [2.288, 2.516, 1.655]], "Si": [[0.923, 5.99, 9.705], [5.372, 8.602, 8.616], [2.223, 3.771, 8.418], [4.659, 1.64, 8.625], [0.908, 3.35, 1.146], [9.028, 0.758, 6.69], [5.35, 7.062, 4.263], [0.713, 2.978, 5.951], [9.492, 0.066, 1.647], [8.017, 5.014, 1.632], [2.975, 6.676, 7.768], [5.585, 4.372, 3.192], [1.708, 8.128, 0.632], [9.796, 7.163, 2.638], [3.276, 9.121, 3.097], [7.447, 8.086, 6.461], [5.296, 1.248, 3.764], [1.025, 4.969, 4.063], [2.379, 6.925, 4.815], [6.953, 2.835, 7.069]]}}, "structure_relaxed_by_dft": {"cubic_cell_side_angstrom": 9.968, "positions_angstrom": {"Mg": [[0.248, 6.209, 6.643], [1.824, 1.868, 3.436], [8.178, 9.788, 8.89], [3.716, 4.069, 5.737], [1.212, 1.137, 8.923], [7.332, 8.946, 3.586], [9.107, 3.249, 8.867], [0.171, 9.804, 4.338], [4.043, 3.121, 1.159], [6.119, 0.346, 1.253], [4.044, 9.338, 6.165], [7.754, 6.08, 8.574], [5.517, 6.773, 1.163], [7.805, 4.923, 5.441], [8.213, 2.136, 3.923]], "N": [[4.573, 0.066, 8.052], [7.001, 8.261, 8.048], [0.888, 6.735, 3.931], [9.772, 1.57, 5.452], [2.143, 7.182, 9.233], [2.096, 7.322, 6.415], [0.033, 4.465, 5.366], [1.687, 4.452, 9.959], [0.553, 6.938, 1.135], [9.25, 8.743, 2.824], [5.564, 5.387, 4.537], [0.9, 2.993, 7.659], [3.775, 7.843, 4.242], [7.89, 1.557, 7.697], [6.795, 0.859, 3.244], [3.06, 4.987, 7.576]], "O": [[6.223, 8.033, 5.331], [8.151, 0.148, 0.77], [4.855, 2.867, 3.379], [9.931, 0.003, 7.863], [8.393, 9.339, 5.829], [2.912, 8.324, 1.705], [5.477, 8.53, 0.236], [7.141, 3.063, 5.457], [2.178, 2.813, 5.166], [3.141, 2.385, 8.807], [0.802, 4.058, 2.747], [5.27, 1.831, 0.148], [7.15, 5.857, 0.517], [0.22, 2.172, 0.246], [4.474, 7.42, 7.818], [8.602, 6.039, 2.793], [8.278, 6.684, 6.29], [9.748, 5.927, 8.565], [6.058, 7.582, 2.861], [0.869, 9.577, 0.631], [4.793, 4.927, 1.834], [9.146, 4.236, 0.818], [2.051, 9.842, 3.823], [4.611, 0.874, 5.16], [7.14, 4.027, 2.639], [5.365, 2.699, 7.496], [9.832, 1.265, 2.745], [2.648, 5.273, 4.527], [7.58, 4.23, 7.735], [4.345, 0.3, 2.641], [2.31, 2.494, 1.674]], "Si": [[0.927, 5.98, 9.73], [5.359, 8.623, 8.589], [2.22, 3.79, 8.422], [4.664, 1.663, 8.599], [0.948, 3.35, 1.157], [9.033, 0.761, 6.722], [5.373, 7.052, 4.226], [0.735, 2.956, 5.968], [9.499, 0.068, 1.668], [8.012, 5.037, 1.623], [2.97, 6.699, 7.77], [5.57, 4.362, 3.153], [1.699, 8.12, 0.636], [9.793, 7.163, 2.652], [3.282, 9.106, 3.089], [7.463, 8.081, 6.443], [5.272, 1.239, 3.772], [1.017, 4.968, 4.07], [2.386, 6.926, 4.811], [6.961, 2.833, 7.068]]}}, "run_times": ["a learned potential's quench at 7 K/ps in LAMMPS, 4 melts to a run, 4 runs (399 to 402 atoms): 4,493 to 4,900 s each on 4 vCPUs (AMD EPYC).", "a learned potential's quench of 6 small cells in LAMMPS (82 atoms): 234 s on 4 vCPUs (AMD EPYC).", "r²SCAN relaxation, 6 runs (78 to 82 atoms): 14 to 58 s each on 16 vCPUs (AMD EPYC).", "r²SCAN single point, 6 runs (78 to 82 atoms): 9 to 12 s each on 16 vCPUs (AMD EPYC).", "HSE06 single point, 6 runs (78 to 82 atoms): 18 to 26 s each on 16 vCPUs (AMD EPYC)."]}